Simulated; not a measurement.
{"series": "Local modes of H_i–H_i in rhombohedral LaAlO₃, by charge", "what_changes": "the charge", "about": "These values are gathered from the members' own records, and the series may have further members that aren't given here. A pair of members is compared in the methods that have both. The methods disagree on it if two put it in opposite orders, each by more than any stated margin, and it's otherwise too close to tell if one is within that margin. Signs are counted likewise. A percentage is null where the mean size is within the margin. Agreement between methods doesn't show that they're right.", "quantities": [{"quantity": "the harmonic wavenumber of the highest local vibrational mode of the defect's light atoms and their neighbours, in cm⁻¹", "methods_and_checks": ["Plane-wave PAW DFT in VASP, by finite displacements, in cells of 64 to 224 sites. Each method relaxes the defect itself, on one fixed lattice. A mode counts as local only outside the host's phonon bands, so a defect with none may still vibrate faster than one whose mode lies in a gap between them. Another method's value is for the mode that is highest in r²SCAN, though it may not be that method's own highest. It's r²SCAN's value times their ratio, which may be from a smaller cell or fewer k-points. A small v is a vacancy. For modes of H, r²SCAN passed a check against 43 measured lines, mostly stretches, in Si, Ge, III–V and II–VI compounds and oxides. Taking the anharmonic fundamental where one is given, it was 3.3% off on average and 12% at worst, and its changes between defects in one host were 15% off, with the right sign in all 61 that were over 3%. Ten of those stretches have only a harmonic value, which was 5% too high on average. With the same anharmonic shifts, HSE06 was about 4% off (mostly too high), PBEsol 6% (mostly too low) and RPBE 3%."], "members": [{"member": "0", "note": "In r²SCAN it lies 416% above the host's phonon bands. The light atom with the largest share is H (50%), which is nearest to H at 0.75 Å and La at 2.17 Å.", "r²SCAN": 3955.0, "HSE06": 4027.0, "PBEsol": 3682.0, "RPBE": 3872.0}, {"member": "+2", "note": "In r²SCAN it lies 348% above the host's phonon bands. The light atom with the largest share is H (50%), which is nearest to O at 0.98 Å and La at 2.42 Å.", "r²SCAN": 3432.0, "HSE06": 3492.0, "PBEsol": 3155.0, "RPBE": 3288.0}], "agreement": {"margin": 10.0, "all methods": {"on_each_member's_sign": {"agree": 2, "disagree": 0}, "on_each_pair's_order": {"agree": 1, "disagree": 0}}, "HSE06 against r²SCAN": {"on_each_member's_sign": {"agree": 2, "disagree": 0}, "on_each_pair's_order": {"agree": 1, "disagree": 0}, "mean_difference": 66.0, "mean_absolute_difference_as_percent_of_the_mean_size": 1.8, "mean_absolute_difference_in_changes_between_members_as_percent_of_their_mean_size": 2.3}, "PBEsol against r²SCAN": {"on_each_member's_sign": {"agree": 2, "disagree": 0}, "on_each_pair's_order": {"agree": 1, "disagree": 0}, "mean_difference": -275.0, "mean_absolute_difference_as_percent_of_the_mean_size": 7.4, "mean_absolute_difference_in_changes_between_members_as_percent_of_their_mean_size": 0.8}, "RPBE against r²SCAN": {"on_each_member's_sign": {"agree": 2, "disagree": 0}, "on_each_pair's_order": {"agree": 1, "disagree": 0}, "mean_difference": -114.0, "mean_absolute_difference_as_percent_of_the_mean_size": 3.1, "mean_absolute_difference_in_changes_between_members_as_percent_of_their_mean_size": 11.7}}}]}